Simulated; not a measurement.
{"formula": "YNi4Pt", "space_group": "Cmmm", "property": "Bader charges", "method": {"name": "r²SCAN, with Bader's analysis of the density", "program": "our DFT code", "known_error": "In our tests on over 100 crystals, our DFT code's and VASP's mean charges of an element differed by 0.01 e in the median, and by about 0.3 e at most, in perchlorates, where our DFT code's match a calculation with all the electrons."}, "notes": ["Sites are numbered by element in the order of the structure's list, and are given only where an element's atoms differ by 0.05 e or more.", "A Bader charge is not an oxidation state: in a salt it's usually smaller, and in an alloy it also counts how the atoms share the space.", "Our own script averages the atoms' charges, and gives any maximum of the density on a bond between two like atoms of a non-metal or metalloid to those atoms.", "Electrons between the atoms, as in an electride, count as an atom's unless the density has a maximum there.", "The values leave out spin–orbit coupling.", "The remaining notes are on the crystal's structure and ground state.", "r²SCAN can give a metal moments that are too large, or that the real one lacks, and can choose the wrong order."], "values": {"mean_charges_e": {"Y": 1.81, "Ni": -0.18, "Pt": -1.08}, "charges_of_unlike_sites_e": {"Ni1": -0.15, "Ni2": -0.21}, "mean_basin_volumes_Å3": {"Y": 14.1, "Ni": 12.4, "Pt": 21.0}}, "structure": {"cell": {"a": 4.778, "b": 8.945, "c": 3.974}, "sites": [["Y", "2a", 0, 0, 0], ["Ni", "4f", 0.25, 0.25, 0.5], ["Ni", "4i", 0, 0.3172, 0], ["Pt", "2c", 0.5, 0, 0.5]], "relaxed_in": "r²SCAN", "starting_structure": "a guess, made by putting other elements into another crystal's structure, and relaxing or resizing it with learned potentials"}, "ground_state": {"method": "r²SCAN", "program": "our DFT code", "energy_above_hull_meV_per_atom": 0, "magnetic_order": "ferromagnetic"}, "run_times": {"this_property": ["Our DFT code, r²SCAN single point with Bader charges (6 atoms, 1,008 k-points, spin-polarised): 2.3 min on 4 vCPUs (AMD EPYC)."]}}